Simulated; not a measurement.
{"formula": "RaZnPH", "space_group": "P3m1", "property": "Bader charges", "method": {"name": "r²SCAN, with Bader's analysis of the density", "program": "our DFT code", "known_error": "In our tests on over 100 crystals, our DFT code's and VASP's mean charges of an element differed by 0.01 e in the median, and by about 0.3 e at most, in perchlorates, where our DFT code's match a calculation with all the electrons."}, "notes": ["A Bader charge is not an oxidation state: in a salt it's usually smaller, and in an alloy it also counts how the atoms share the space.", "Our own script averages the atoms' charges, and gives any maximum of the density on a bond between two like atoms of a non-metal or metalloid to those atoms.", "The values leave out spin–orbit coupling.", "The remaining notes are on the crystal's structure and ground state.", "Nearly all the compounds of Ra from which the hull is built are copies of like elements' compounds, so a missing competing phase is likelier than usual.", "The gap in r²SCAN is typically 20 to 30% too narrow, by our tests."], "values": {"mean_charges_e": {"Ra": 1.41, "Zn": 0.53, "P": -1.34, "H": -0.6}, "mean_basin_volumes_Å3": {"Ra": 29.2, "Zn": 15.3, "P": 30.5, "H": 8.2}}, "structure": {"cell": {"a": 4.282, "c": 5.24}, "sites": [["Ra", "1a", 0, 0, 0], ["Zn", "1b", "1/3", "2/3", 0.4668], ["P", "1c", "2/3", "1/3", 0.5443], ["H", "1b", "1/3", "2/3", 0.14]], "relaxed_in": "r²SCAN", "starting_structure": "a guess, made by putting other elements into another crystal's structure, with its cell estimated from like compounds, by learned potentials and a fit to DFT's volumes"}, "ground_state": {"method": "r²SCAN", "program": "our DFT code", "energy_above_hull_meV_per_atom": 0, "magnetic_order": "none"}, "run_times": {"this_property": ["Our DFT code, r²SCAN single point with Bader charges (4 atoms, 525 k-points): 14 s on 4 vCPUs (Intel Xeon)."]}}